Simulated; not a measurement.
{"formula": "Na3CmI6", "space_group": "C2", "property": "effective masses", "method": {"name": "r²SCAN+rVV10 without spin–orbit coupling or phonons, as the bare bands' conductivity masses, averaged over each edge's carriers at 300 K", "program": "The DFT code and BoltzTraP2 26.3.1", "known_error": "We have no test on magnets or on bands as narrow as its electrons', whose masses depend strongly on the functional, and whose real carriers often hop as small polarons."}, "notes": ["A carrier's mass is the harmonic mean over directions.", "The distance to the next band is the least at one k-point, among the states within 0.1 eV of the edge.", "A density-of-states mass is that of one band with both spins which would hold as many carriers.", "The moments are held in their order, which a real crystal may have lost at 300 K. Another order, even of nearly the same energy, can halve or double a heavy mass.", "Values are capped at 50 mₑ. A heavier mass is only rough, and the interpolation's noise can make it far too light.", "In reality an actinide's 5f bands are much changed by spin–orbit coupling and by correlation, which are left out, so the figures for any edge that is made of them are only a rough guide.", "Coordinates of k are in the reciprocal axes of the conventional cell.", "The remaining notes are on the crystal's structure and ground state.", "Nearly all the compounds of Cm from which the hull is built are copies of like elements' compounds, so a missing competing phase is likelier than usual.", "The gap of a halide in r²SCAN+rVV10 is typically 25 to 35% too narrow, by our tests.", "With spin–orbit coupling a gap in r²SCAN+rVV10 is usually too narrow, so it needn't be nearer the real one than the gap without.", "r²SCAN+rVV10 can choose the wrong magnetic order, or give one to a crystal that really has none."], "caution": "Some of these results are doubtful; see the notes after them.", "values": {"electron_mass_mₑ": "over 50", "electron_masses_by_direction_mₑ": {"at 5° from a": "over 50", "along b": "over 50", "at 5° from the normal to the ab plane": "over 50"}, "electron_density_of_states_mass_mₑ": 21, "effective_density_of_conduction_states_at_300_K_per_cm3": 2.4e+21, "conduction_bottom_at": "zone-boundary point k = (0.5, 0.5, −0.5)", "distance_to_the_next_conduction_band_of_its_spin_eV": 0.07, "distance_to_the_conduction_bottom_of_the_other_spin_eV": 0.77, "hole_mass_mₑ": 1.5, "hole_masses_by_direction_mₑ": {"at 2° from the normal to the ab plane": 0.91, "at 2° from a": 2.0, "along b": 2.2}, "hole_density_of_states_mass_mₑ": 1.3, "effective_density_of_valence_states_at_300_K_per_cm3": 3.6e+19, "valence_top_at": "Γ", "distance_to_the_next_valence_band_of_its_spin_eV": 0.0, "distance_to_the_valence_top_of_the_other_spin_eV": 0.22}, "structure": {"cell": {"a": 7.785, "b": 13.439, "c": 7.72, "beta": 109.96}, "sites": [["Na", "2a", 0, 0, 0], ["Na", "2a", 0, 0.3351, 0], ["Na", "2b", 0, 0.8367, 0.5], ["Cm", "2a", 0, 0.6669, 0], ["I", "4c", 0.2456, 0.8289, 0.2492], ["I", "4c", 0.2417, 0.6678, 0.7549], ["I", "4c", 0.2461, 0.5056, 0.2483]], "relaxed_in": "r²SCAN+rVV10", "starting_structure": "a guess, made by putting other elements into another crystal's structure, with its cell estimated from like compounds, by learned potentials and a fit to DFT's volumes"}, "ground_state": {"method": "r²SCAN+rVV10", "program": "dft", "energy_above_hull_meV_per_atom": 11, "magnetic_order": "ferromagnetic", "kind_of_order_is_decided_in_this_method": false}, "notes_on_the_results": {"notes": ["Electrons, whose edge lies at the zone-boundary point k = (0.5, 0.5, −0.5): 1200 mₑ at 5° from a, 1300 along b and 1800 at 5° from the normal to the ab plane, with a harmonic mean of 1400. Their density-of-states mass, that of one band with both spins which would hold as many carriers as all their valleys do, is 21.1 mₑ. At the edge's own wavevector, the next band of its spin lies 0.10 eV higher. Among the states within 0.1 eV of the edge, that vertical distance falls to about 0.07 eV. The other spin's edge lies about 0.77 eV higher.", "HSE06 puts the conduction bottom at zone-boundary point k = (0, 1, 0), so the electrons' masses may differ from these.", "The remaining notes are on the crystal's structure and ground state.", "The magnetic order is undecided, since the lowest states are too close to rank with confidence. The spins lie 7.7 Å or more apart and hardly couple, so they would be paramagnetic at all but the lowest temperatures.", "The gap depends on the order: in r²SCAN+rVV10 and on the same k-points, another state, with opposed spins and no net moment, has a gap that is 0.10 eV wider."]}, "run_times": {"this_property": ["r²SCAN+rVV10 single point with band energies, 7 runs (10 atoms, 150 k-points, spin-polarised): from 63 s (bands at 73 k-points) to 5.1 min (bands at 320 k-points) on 16 vCPUs, summing to 19 min.", "BoltzTraP2, band interpolation and Boltzmann transport (10 atoms, 15 bands, 616 irreducible k-points): 29 s on 4 vCPUs (AMD EPYC).", "Together these used 5.0 vCPU-hours."]}}